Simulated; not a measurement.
{"series": "Core-level shifts of N in hafnon, HfSiO₄", "what_changes": "its site, its partner and the charge", "about": "These values are gathered from the members' own records, and the series may have further members that aren't given here. A pair of members is compared in the methods that have both. The methods disagree on it if two put it in opposite orders, each by more than any stated margin, and it's otherwise too close to tell if one is within that margin. Signs are counted likewise. A percentage is null where the mean size is within the margin. Agreement between methods doesn't show that they're right.", "quantities": [{"quantity": "its N 1s shift, against the line of N_O(-1) in the same crystal, in eV", "methods_and_checks": ["Each is a ΔSCF shift in VASP, with a whole core hole, on r²SCAN's structure in a cell of 180 sites, and is positive for a higher binding energy. A small v is a vacancy. This method missed its lab check: r²SCAN's shifts of hosts' atoms were a mean 56% off those measured for the same bonds at surfaces, at interfaces and in films, mostly too large at charged defects and too small at neutral ones, and its shifts of guests were 89% off. That of Si–H in silicon had the wrong sign, and no metal's line was checked."], "members": [{"member": "F_O–N_O(0)", "note": "The N has 1 Si at 1.62 Å and 2 Hf at 2.08 to 2.13 Å.", "r²SCAN": 0.76, "HSE06": 0.78, "PBEsol": 0.72}, {"member": "N_O–H_i(+2)", "note": "The N has 1 H at 1.03 Å, 1 O at 1.51 Å, 1 Si at 1.83 Å and 1 Hf at 2.20 Å. With the hole the lowest empty level lies only 0.10 eV in PBEsol above the highest filled one, at this k-point. So some charge may have fallen towards that hole, or another final state may lie close by, and this shift is less sure.", "r²SCAN": 6.65, "HSE06": 6.82, "PBEsol": 6.26}, {"member": "N_O–H_i(0)", "note": "The N has 1 H at 1.03 Å, 1 Si at 1.70 Å and 2 Hf at 2.17 to 2.29 Å.", "r²SCAN": 2.26, "HSE06": 2.28, "PBEsol": 2.09}, {"member": "N_O–N_O(0), its first N", "note": "The N has 1 N at 1.53 Å, 1 Si at 1.69 Å and 1 Hf at 2.06 Å.", "r²SCAN": 2.53, "HSE06": 2.53, "PBEsol": 2.43}, {"member": "N_O–N_O(0), its second N", "note": "The N has 1 N at 1.53 Å, 1 Si at 1.73 Å and 2 Hf at 2.23 to 2.24 Å.", "r²SCAN": 2.9, "HSE06": 2.93, "PBEsol": 2.81}, {"member": "N_O–P_Si(-2)", "note": "The N has 1 P at 1.56 Å and 2 Hf at 2.11 to 2.14 Å.", "r²SCAN": 0.27, "HSE06": 0.25, "PBEsol": 0.23}, {"member": "N_O–P_Si(0)", "note": "The N has 1 P at 1.55 Å and 2 Hf at 2.11 to 2.21 Å.", "r²SCAN": 1.33, "HSE06": 1.34, "PBEsol": 1.26}, {"member": "N_O–Si_Hf(+1)", "note": "The N has 1 O at 1.52 Å and 2 Si at 1.80 to 1.86 Å.", "r²SCAN": 4.53, "HSE06": 4.61, "PBEsol": 4.32}, {"member": "N_O–Si_Hf(+3)", "note": "The N has 2 O at 1.46 Å, 1 Si at 1.85 Å and 1 Hf at 2.91 Å.", "r²SCAN": 8.11, "HSE06": 8.28, "PBEsol": 7.75}, {"member": "N_O–Si_Hf(-1)", "note": "The N has 2 Si at 1.67 to 1.71 Å and 1 Hf at 2.23 Å.", "r²SCAN": 0.91, "HSE06": 0.91, "PBEsol": 0.86}, {"member": "N_O–Ti_Hf(+1)", "note": "The N has 1 O at 1.51 Å, 1 Si at 1.77 Å, 1 Ti at 2.16 Å and 1 Hf at 2.30 Å.", "r²SCAN": 4.55, "HSE06": 4.68, "PBEsol": 4.36}, {"member": "N_O–Ti_Hf(-1)", "note": "The N has 1 Si at 1.68 Å, 1 Ti at 1.83 Å and 1 Hf at 2.25 Å.", "r²SCAN": 0.74, "HSE06": 0.78, "PBEsol": 0.69}, {"member": "N_O–v_O(+1)", "note": "The N has 1 Si at 1.63 Å and 2 Hf at 2.15 Å.", "r²SCAN": 1.25, "HSE06": 1.25, "PBEsol": 1.18}, {"member": "N_O–v_O(+3)", "note": "The N has 1 O at 1.57 Å, 1 Si at 1.81 Å and 2 Hf at 2.24 to 2.34 Å. With the hole the lowest empty level lies only 0.14 eV in PBEsol above the highest filled one, at this k-point. So some charge may have fallen towards that hole, or another final state may lie close by, and this shift is less sure.", "r²SCAN": 5.38, "HSE06": 5.56, "PBEsol": 5.11}, {"member": "N_O–v_O(-1)", "note": "The N has 1 Si at 1.67 Å and 2 Hf at 2.03 to 2.11 Å.", "r²SCAN": 0.24, "HSE06": 0.24, "PBEsol": 0.21}], "agreement": {"margin": 0.1, "all methods": {"on_each_member's_sign": {"agree": 15, "disagree": 0}, "on_each_pair's_order": {"agree": 101, "disagree": 0, "too_close_to_tell": 4}}, "HSE06 against r²SCAN": {"on_each_member's_sign": {"agree": 15, "disagree": 0}, "on_each_pair's_order": {"agree": 101, "disagree": 0, "too_close_to_tell": 4}, "mean_difference": 0.0553, "mean_absolute_difference_as_percent_of_the_mean_size": 2.1, "mean_absolute_difference_in_changes_between_members_as_percent_of_their_mean_size": 2.8}, "PBEsol against r²SCAN": {"on_each_member's_sign": {"agree": 15, "disagree": 0}, "on_each_pair's_order": {"agree": 101, "disagree": 0, "too_close_to_tell": 4}, "mean_difference": -0.142, "mean_absolute_difference_as_percent_of_the_mean_size": 5.0, "mean_absolute_difference_in_changes_between_members_as_percent_of_their_mean_size": 4.7}}}]}